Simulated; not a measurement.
{"reaction": "Ga(CH3)3 + SiH2Cl2 → GaH(CH3)2 + SiHCl2CH3", "what": "Exchange of ligands in the gas: CH3 on Ga changes places with H on the Si of SiH2Cl2.", "about": "One reaction of two uncharged molecules in the gas. The first is a precursor for atomic layer or chemical vapour deposition, a fragment of one or the product of its earlier exchanges, and the other a co-reactant, etchant, by-product or radical that it may meet. Such reactions run where doses overlap, and are only analogues of those on a surface. The reaction was listed by rule, so the same pair may react faster in another way, and its molecules may never have been made. Each is taken as a monomer, though some, such as BH3 and many of Al's, dimerise. Formulas show which atoms are joined, and no multiple bonds.", "method": {"program": "PySCF 2.15.1, in Gaussian basis sets with density fitting. Elements beyond Kr have scalar-relativistic core potentials, and lighter ones no relativity.", "search": "The learned potential OrbMol-v2 searched each molecule's shapes, conformers and spins. It sought the path from random guesses with the bonds half made, and by drawing the free molecules together, and followed each saddle down on both sides. Isomers of one complex are taken to interconvert freely.", "structures": "The lowest few forms of each molecule and the lowest path's saddles were relaxed in ωB97X-D3(BJ), in def2-TZVP with def2-SVP on C and H. So were that path's intermediates, and the reactants' complex and the deepest one where the potential binds them by over 34 kJ/mol, in one whole spin. That functional also gave the harmonic vibrations (by finite differences), the dipoles, the Mayer bond orders and the Hirshfeld charges, whose free atoms are spherical, spin-restricted Hartree–Fock ones.", "energies": "Single points on those structures in def2-TZVPD, with no counterpoise correction. ωB97M-V is the main method, and each molecule has the spin that is lowest in it. Open shells are unrestricted, and so is a singlet saddle, pair's complex or molecule with a partly filled d shell, where ωB97X-D3(BJ) finds that lower. Those states were tested for stability only in that functional, from which the others start. The d⁰ molecules of Cr, Ru and Os were tested too, unless a doubt says otherwise, but are taken as open shells only where all four functionals prefer that by 8 kJ/mol or more, since exact exchange favours it. Other singlet molecules are restricted and untested. r²SCAN has no exact exchange, and usually puts barriers too low. Spin–orbit coupling is left out, but for the levels of free O, OH and halogen atoms, which are from separate first-order PBE0 runs in our DFT code.", "CCSD(T)": "On restricted Hartree–Fock orbitals with a frozen core, in def2-TZVPP, plus MP2's change on going to def2-QZVPP. It isn't extrapolated to a complete basis. Transition metals' outer s and p shells, and the d shells of Ga to Br and In to I, are correlated in these valence bases with no counterpoise correction, which overbinds their saddles and complexes (by up to 26 kJ/mol, or 39%, in a few tests in MP2).", "thermal_terms": "Ideal gases at 1 bar, of rigid rotors with unscaled harmonic vibrations, each in one conformer. The entropy of modes under about 100 cm⁻¹ is damped by Grimme's formula. All the methods share these terms.", "rates": "Transition-state theory from the free reactants over each saddle, with Eckart's tunnelling. That is in series with their meeting, as hard spheres 5 Å across, and with the products' parting, by detailed balance with such a meeting (or for a single product, with its falling apart at kT/h). They're forward rates, in the limit of high pressure, with any complex in a steady state. An error of 10 kJ/mol changes one eightfold at 300 °C. The shared entropies' error can be tenfold too, and isn't in the spread."}, "known_errors": ["Against measurements on small molecules, ωB97M-V missed three of our five marks. Its reaction enthalpies are off by 7 kJ/mol on average (8%) in 27 cases with no transition metal, which passed, and by 20 (24%) in 14 with one, which missed. Its 16 rates of abstraction are off threefold on average, which passed. Its 12 other rates are off twentyfold, and their changes between like cases by 106%, which missed. The worst are its only two of transition metals: Ti(NMe2)4 with NH3 is ten million times too slow, for no known reason, and Fe(CO)4 with H2, which changes spin, 20,000 times too fast. Its 20 activation energies are off by 7 kJ/mol (42%), which missed. In that order CCSD(T), which lacks that Ti case, is off by 6%, 16%, elevenfold, eightfold and 21%. Four more cases have no calculated rate. Nearly all the rates are of silanes and germanes, and none is of Mo, W, Ru, Rh or Ir, nor of an exchange between centres, a silylation, an addition to an oxo or a transfer of O.", "In 47 random cases with a rate, most of them small, a separate search from other random starts gave one over ten times higher in 1 (2%), by 300,000 times, and over ten times lower in 2.", "DFT refines only the potential's lowest saddle for a stage, unless that fails. "], "molecules": {"Ga(CH3)3": {"spin": "singlet", "reacting_bonds": ["Ga–C 1.97 Å, order 1.03"], "charges_e": ["Ga +0.52"], "dipole_D": 0.0, "symmetry_number": 6}, "SiH2Cl2": {"spin": "singlet", "reacting_bonds": ["Si–H 1.47 Å, order 0.94"], "charges_e": ["Si +0.35"], "dipole_D": 1.23, "symmetry_number": 2}, "GaH(CH3)2": {"spin": "singlet", "reacting_bonds": ["Ga–H 1.58 Å, order 0.94"], "charges_e": ["Ga +0.47"], "dipole_D": 0.68, "symmetry_number": 2}, "SiHCl2CH3": {"spin": "singlet", "reacting_bonds": ["Si–C 1.85 Å, order 1.15"], "charges_e": ["Si +0.36"], "dipole_D": 2.09, "symmetry_number": 1}}, "reaction_enthalpy_at_298_K_kJ_mol": {"ωB97M-V": -28.3, "PW6B95-D3(BJ)": -26.4, "PBE0-D3(BJ)": -28.1, "r²SCAN-D4": -28.2, "CCSD(T)": -21.3, "range": "7.0 kJ/mol, 26% of their mean size", "signs": "agree"}, "of_which_zero_point_kJ_mol": -0.5, "reaction_entropy_at_298_K_J_mol_K": 3.0, "ωB97M-V_reaction_free_energy_at_1_bar_kJ_mol": {"100 °C": -29.8, "200 °C": -30.7, "300 °C": -31.7, "400 °C": -32.8}, "paths": [{"whole_spin": "singlet", "tries": 128, "path": "The lowest found. A lower one may exist.", "stages": [{"imaginary_mode_cm-1": "178i", "enthalpy_over_the_free_reactants_at_298_K_kJ_mol": {"ωB97M-V": 85.0, "PW6B95-D3(BJ)": 77.2, "PBE0-D3(BJ)": 69.5, "r²SCAN-D4": 69.1, "CCSD(T)": 84.9, "range": "15.9 kJ/mol, 21% of their mean size", "signs": "agree"}, "of_which_zero_point_kJ_mol": 11.2, "entropy_at_298_K_J_mol_K": -183.3, "parting": ["Ga–C 2.15 Å, order 0.54", "Si–H 1.59 Å, order 0.56"], "forming": ["Ga–H 1.73 Å, order 0.34", "Si–C 2.22 Å, order 0.60"], "other_bonds_between_the_two": ["Ga–Si 2.61 Å, order 0.28"], "charge_on_the_first_reactants_atoms_e": 0.14, "structure_Å": "Ga 0.00 0.00 0.00; C 0.27 -1.83 0.65; H 1.34 -2.08 0.69; H -0.23 -2.55 -0.01; H -0.15 -1.94 1.66; C -2.13 0.26 -0.15; H -2.71 1.09 -0.57; H -2.75 -0.64 -0.09; H -1.93 0.58 0.89; C 0.80 1.73 0.41; H 1.89 1.71 0.30; H 0.41 2.51 -0.27; H 0.57 2.03 1.45; Cl -1.19 1.91 -2.91; Si -1.37 -0.02 -2.23; H -2.79 -0.37 -2.39; H 0.13 -0.12 -1.72; Cl -0.70 -1.41 -3.66"}]}], "rates": {"°C": [100, 200, 300, 400], "log10_rate_constant_cm3_per_molecule_and_s": {"ωB97M-V": [-27.9, -25.2, -23.4, -22.1], "PW6B95-D3(BJ)": [-26.8, -24.3, -22.7, -21.5], "PBE0-D3(BJ)": [-25.7, -23.5, -22.0, -20.9], "r²SCAN-D4": [-25.7, -23.4, -22.0, -20.9], "CCSD(T)": [-27.9, -25.2, -23.4, -22.1], "range": [2.2, 1.8, 1.4, 1.2]}, "ωB97M-V_log10_chance_per_collision": [-18.4, -15.7, -14.0, -12.7], "ωB97M-V_limited_at_300_°C_by": "a saddle", "ωB97M-V_tunnelling_factor_at_the_highest_saddle": [1.0, 1.0, 1.0, 1.0]}, "run_times": ["search over shapes, conformers and spins, with the learned potential OrbMol-v2, 4 runs (5 to 13 atoms): 13 to 19 s each on 4 vCPUs (AMD EPYC, Intel Xeon).", "ωB97X-D3(BJ) relaxations and vibrations, and single points in four functionals, in PySCF, 4 runs (5 to 13 atoms): 66 to 341 s each on 4 vCPUs (AMD EPYC, Intel Xeon).", "search for a reaction's path, with the learned potential OrbMol-v2, 2 runs (18 atoms): 298 to 639 s each on 16 vCPUs (AMD EPYC, Intel Xeon).", "ωB97X-D3(BJ) saddle search and vibrations, and single points in four functionals, in PySCF (18 atoms): 1,408 s on 8 vCPUs (AMD EPYC).", "CCSD(T) in a triple-zeta basis, and MP2 in that and a quadruple-zeta one, in PySCF (18 atoms): 3,129 s on 32 vCPUs (AMD EPYC).", "CCSD(T) in a triple-zeta basis, and MP2 in that and a quadruple-zeta one, in PySCF, 3 runs (8 to 13 atoms): 109 to 567 s each on 8 vCPUs (AMD EPYC, Intel Xeon).", "CCSD(T) in a triple-zeta basis, and MP2 in that and a quadruple-zeta one, in PySCF (5 atoms): 63 s on 4 vCPUs (AMD EPYC)."]}